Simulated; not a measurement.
{"formula": "EuZn2Si2O7", "space_group": "Cmcm", "property": "Bader charges", "method": {"name": "r²SCAN, with Bader's analysis of the density", "program": "our DFT code", "known_error": "In our tests on over 100 crystals, our DFT code's and VASP's mean charges of an element differed by 0.01 e in the median, and by about 0.3 e at most, in perchlorates, where our DFT code's match a calculation with all the electrons."}, "notes": ["Sites are numbered by element in the order of the structure's list, and are given only where an element's atoms differ by 0.05 e or more.", "A Bader charge is not an oxidation state: in a salt it's usually smaller, and in an alloy it also counts how the atoms share the space.", "Our own script averages the atoms' charges, and gives any maximum of the density on a bond between two like atoms of a non-metal or metalloid to those atoms.", "Electrons between the atoms, as in an electride, count as an atom's unless the density has a maximum there.", "The remaining notes are on the crystal's structure and ground state.", "r²SCAN can make the volume of a compound of divalent Eu 5% too small.", "r²SCAN can choose the wrong magnetic order in a metal."], "caution": "The crystal's structure or ground state is in some doubt; see the notes after the results.", "values": {"mean_charges_e": {"Eu": 1.69, "Zn": 1.36, "Si": 3.31, "O": -1.57}, "charges_of_unlike_sites_e": {"O1": -1.7, "O2": -1.52, "O3": -1.57}, "mean_basin_volumes_Å3": {"Eu": 20.7, "Zn": 10.5, "Si": 2.9, "O": 16.1}}, "structure": {"cell": {"a": 12.861, "b": 7.814, "c": 6.373}, "sites": [["Eu", "4c", 0, 0.2251, 0.25], ["Zn", "8e", 0.2843, 0, 0], ["Si", "8g", 0.1169, 0.8046, 0.25], ["O", "4c", 0, 0.901, 0.25], ["O", "8g", 0.1971, 0.967, 0.25], ["O", "16h", 0.1246, 0.3041, 0.536]], "relaxed_in": "r²SCAN", "starting_structure": "a guess, made by putting other elements into another crystal's structure, and relaxing or resizing it with learned potentials"}, "ground_state": {"method": "r²SCAN", "program": "our DFT code", "energy_above_hull_meV_per_atom": 11, "magnetic_order": "antiferromagnetic", "kind_of_order_is_decided_in_this_method": false}, "notes_on_the_results": {"notes": ["The remaining notes are on the crystal's structure and ground state.", "The magnetic order is undecided, since the lowest states are too close to rank with confidence.", "r²SCAN puts europium's filled 4f states too high, which often closes a gap. In that functional the crystal's electrons nearly fill whole bands, so the real one may well be a semiconductor."]}, "run_times": {"this_property": ["Our DFT code, r²SCAN single point with Bader charges (24 atoms, 288 k-points, spin-polarised): 93 s on 16 vCPUs (Intel Xeon)."]}}